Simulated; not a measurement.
{"series": "Adsorption of the hydrides of C, N, O and F on chlorinated rutile TiO₂(110), with 2.6 terminal Cl and 2.6 bridging Cl per nm², beyond DFT", "what_changes": "the element", "about": "These values are gathered from the members' own records, and the series may have further members that aren't given here. A pair of members is compared in the methods that have both. The methods disagree on it if two put it in opposite orders, each by more than any stated margin, and it's otherwise too close to tell if one is within that margin. Signs are counted likewise. A percentage is null where the mean size is within the margin. Agreement between methods doesn't show that they're right.", "quantities": [{"quantity": "adsorption energy, in eV", "methods_and_checks": ["Plane-wave PAW DFT, with one adsorbate in a periodic slab's cell. A learned potential proposed the poses, r²SCAN+rVV10 relaxed the best, and the other functionals took its lowest structure, which they relaxed again on metals and left as it was elsewhere, so another form may be lower in them. Each value is for the lowest structure found in which the adsorbate stays whole, counted from the clean slab and the free adsorbate, and is negative for binding. A member that reacted in every start, or in effect in its lowest structure, is missing. Reactions weren't searched for and no barrier was calculated, so a member with no remark on a lower product may be only metastable too. Members can also differ in their cell, as each one's coverage shows, and unlike surfaces in their slab's thickness and in how fully they're ended. The methods beyond DFT are single points on r²SCAN+rVV10's structures. The RPA takes the whole slab and PBEsol's orbitals, and rSE adds renormalised single excitations. A CCSD(T)-corrected value is RPA+rSE's on the slab, or failing that r²SCAN+rVV10's, plus CCSD(T)'s difference from it on a capped cluster."], "members": [{"member": "NH3", "note": "0.9 per nm²; N bonded to the surface's Ti at 2.20 Å, hydrogen-bonded; in r²SCAN+rVV10 its class is unchecked against measurements; in RPA+rSE its class is unchecked against measurements", "RPA+rSE": -1.65, "RPA": -1.46, "r²SCAN+rVV10": -1.61, "rev-vdW-DF2": -1.43, "RPBE-D3": -1.4, "HSE06-D3": -1.63, "ωB97M-V": -1.65}, {"member": "H2O", "note": "0.9 per nm²; O bonded to the surface's Ti at 2.15 Å, hydrogen-bonded; in r²SCAN+rVV10 its class is unchecked against measurements; in RPA+rSE its class is unchecked against measurements", "RPA+rSE": -1.4, "RPA": -1.1, "r²SCAN+rVV10": -1.34, "rev-vdW-DF2": -1.14, "RPBE-D3": -1.02, "HSE06-D3": -1.28, "ωB97M-V": -1.32}, {"member": "HF", "note": "0.9 per nm²; F bonded to the surface's Ti at 2.09 Å, hydrogen-bonded; in r²SCAN+rVV10 its class is unchecked against measurements; in RPA+rSE its class is unchecked against measurements", "RPA+rSE": -0.99, "RPA": -0.65, "r²SCAN+rVV10": -1.0, "rev-vdW-DF2": -0.79, "RPBE-D3": -0.57, "HSE06-D3": -0.84, "ωB97M-V": -0.88}], "agreement": {"margin": 0.05, "all methods": {"on_each_member's_sign": {"agree": 3, "disagree": 0}, "on_each_pair's_order": {"agree": 3, "disagree": 0}}, "RPA against RPA+rSE": {"on_each_member's_sign": {"agree": 3, "disagree": 0}, "on_each_pair's_order": {"agree": 3, "disagree": 0}, "mean_difference": 0.277, "mean_absolute_difference_as_percent_of_the_mean_size": 20.5, "mean_absolute_difference_in_changes_between_members_as_percent_of_their_mean_size": 22.7}, "r²SCAN+rVV10 against RPA+rSE": {"on_each_member's_sign": {"agree": 3, "disagree": 0}, "on_each_pair's_order": {"agree": 3, "disagree": 0}, "mean_difference": 0.03, "mean_absolute_difference_as_percent_of_the_mean_size": 2.7, "mean_absolute_difference_in_changes_between_members_as_percent_of_their_mean_size": 10.6}, "rev-vdW-DF2 against RPA+rSE": {"on_each_member's_sign": {"agree": 3, "disagree": 0}, "on_each_pair's_order": {"agree": 3, "disagree": 0}, "mean_difference": 0.227, "mean_absolute_difference_as_percent_of_the_mean_size": 16.8, "mean_absolute_difference_in_changes_between_members_as_percent_of_their_mean_size": 9.1}, "RPBE-D3 against RPA+rSE": {"on_each_member's_sign": {"agree": 3, "disagree": 0}, "on_each_pair's_order": {"agree": 3, "disagree": 0}, "mean_difference": 0.35, "mean_absolute_difference_as_percent_of_the_mean_size": 26.0, "mean_absolute_difference_in_changes_between_members_as_percent_of_their_mean_size": 25.8}, "HSE06-D3 against RPA+rSE": {"on_each_member's_sign": {"agree": 3, "disagree": 0}, "on_each_pair's_order": {"agree": 3, "disagree": 0}, "mean_difference": 0.0967, "mean_absolute_difference_as_percent_of_the_mean_size": 7.2, "mean_absolute_difference_in_changes_between_members_as_percent_of_their_mean_size": 19.7}, "ωB97M-V against RPA+rSE": {"on_each_member's_sign": {"agree": 3, "disagree": 0}, "on_each_pair's_order": {"agree": 3, "disagree": 0}, "mean_difference": 0.0633, "mean_absolute_difference_as_percent_of_the_mean_size": 4.7, "mean_absolute_difference_in_changes_between_members_as_percent_of_their_mean_size": 16.7}}}]}